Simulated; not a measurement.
{"subject": "a clean grain boundary", "material": "TiC (rock salt)", "boundary": "Σ3 (112)[1-10] symmetric tilt boundary", "method": "Plane-wave PAW DFT in our DFT code, at 0 K, without vibrations or spin–orbit coupling. The cell is a periodic bicrystal of 60 atoms, with two equivalent boundaries about 13 Å apart. r²SCAN relaxed its atoms (to 0.01 eV/Å, from a shaken start in place of the program's test for saddles) and its third vector, with the other two held at r²SCAN's bulk lattice. The boundary's energy is the bicrystal's excess over the perfect crystal, on the same k-points in the plane. The work of separation is the energy to part one boundary into two faces in 2 times its repeat, so it has no plastic work and no larger reconstruction. The faces are as the cut leaves them, and may keep part of the boundary. They may also be rough, or rebuild within that repeat as they relax. r²SCAN relaxed the faces on a coarser mesh, and their energy is on one as fine as the bicrystal's. Wherever its k-points in the plane aren't the bicrystal's, the work counts from a further single point of the bicrystal on them. The values in PBEsol and RPBE are single points on r²SCAN's structures, scaled evenly to each method's own bulk volume. The bicrystal's mesh has 140 k-points, a Gaussian smearing of 0.15 eV is extrapolated to none, and the smooth cutoff's middle is 450 eV in r²SCAN, 450 eV in PBEsol and 450 eV in RPBE. The search for lower electronic states was on for these energies.", "search": "Potentials only proposed the structures. 969 trials, many with annealing, varied the grains' slide and the boundary's number of atoms, in repeats of up to 2 coincidence cells, at the crystal's own composition. Most ran on the learned potential NEP89, and the learned potential PET-MAD ranked the best. The first two searches, which were independent, ended on the same energy. r²SCAN relaxed 2 candidates, and this is the lowest that ended soundly, or the simplest within 0.003 J/m² plus 0.7% of it. The cut is the weakest that the potential found in 537 trials, in the boundary's own repeat and a larger one. It tried flat and wavy cuts, and others from annealing which side each atom goes to, on a fitted count of broken bonds.", "lab_check": "Our energies of conducting compounds' boundaries have no lab check, as we found no usable measurement.", "our_tests": "These are of samples from all our crystals. Of 62 boundaries searched again, about three times as long and from other seeds, 4 fell by 3 to 5% in energy and no other by over 1%. In 30, grains 1.7 times as thick changed the energy by 1.3% on average (at most 6.5%), and the excess volume by 0.03 Å (10% of its mean). Relaxing 13 again, with no symmetry and the program's own tolerances and test for saddles, left 12 within 0.5%, while one grain of the other transformed. On six, VASP's r²SCAN was within 3% of our DFT code's in the work of separation, and in the energy within 4%, or 0.003 J/m² for a twin of 0.02.", "doubts": ["Its work of separation is an upper bound, as a larger repeat or a further search may find a weaker cut."], "geometry": {"relation": "The upper grain is the lower one turned by 180° about the boundary's normal.", "disorientation_deg": 60, "lower_grain's_directions": {"x": "[1-10]", "y": "[11-1]"}, "r²SCAN_lattice_constants_A": [4.328, 4.328, 4.328], "in_series": ["symmetric tilt about [1-10], at 70.5° (the tilt angle, which is 0° on (001))", "symmetric tilt about [-111], at 60° (the tilt angle, which is 0° on (110))", "the misorientation of the (111) twin, on other planes through [1-10], at 90° (the plane's inclination to (111))"]}, "boundary_energy_J_m2": {"r²SCAN": 2.003, "PBEsol": 1.749, "RPBE": 1.645}, "work_of_separation_J_m2": {"r²SCAN": 4.08, "PBEsol": 4.54, "RPBE": 3.31}, "agreement": "The methods agree on the sign of the boundary's energy, and span 18% of r²SCAN's value. The methods agree on the sign of the work of separation, and span 30% of r²SCAN's value.", "r²SCAN_plain_faces": {"about": "r²SCAN relaxed the perfect crystal's slab, 14 Å thick or more and in its smallest repeat, at the flat cut on this plane that the potential found weakest. Where the grains' planes differ, it's the mean of their two slabs. They weren't rebuilt, and here lie well above the faces that the boundary's own cut leaves. The work to those faces is the work of that cleaving less the boundary's energy.", "work_of_cleaving_the_perfect_crystal_J_m2": 8.77, "work_of_separation_to_those_faces_J_m2": 6.77}, "r²SCAN_form": {"about": "A bond joins unlike atoms within 2.7 Å, so any between like atoms go uncounted. An atom is disturbed if its nearest shells, of twelve or more atoms, lie, as a root mean square, over a tenth of the shortest bond from their places in either grain. A hole's radius is the distance from its middle to the nearest nucleus. Counts are for one boundary.", "excess_volume_A3_per_A2": -0.01, "repeat_in_coincidence_cells": 1, "repeat's_area_A2": 22.9, "the_boundary's_plane_is": "a glide plane", "disturbed_atoms_per_nm2": 61.0, "net_bonds_missing_per_nm2": 0.0, "bonds_cut_in_separation_per_nm2": 34.9, "shortest_distances_A": {"bicrystal": {"C–C": 1.44, "C–Ti": 2.01, "Ti–Ti": 2.85}, "bulk": {"C–C": 3.06, "C–Ti": 2.16, "Ti–Ti": 3.06}}, "roomiest_hole's_radius_A": {"bicrystal": 1.98, "bulk": 1.87}}, "r²SCAN_sites": {"about": "The 9 most disturbed of the boundary's unlike sites, and then the bulk's.", "columns": ["element", "height_over_the_boundary_A", "in_each_repeat", "bonds", "shortest_bond_A", "mean_bond_A", "voronoi_volume_A3", "bader_charge_e"], "rows": [["C", 0.55, 2, 6, 2.12, 2.29, 9.0, -1.3], ["Ti", 0.58, 2, 5, 2.01, 2.12, 10.7, 1.58], ["Ti", 1.4, 2, 6, 2.08, 2.27, 11.6, 1.51], ["C", 1.04, 2, 6, 2.16, 2.31, 9.2, -1.33], ["Ti", 2.25, 2, 7, 2.13, 2.22, 10.6, 1.7], ["C", 3.09, 2, 6, 2.12, 2.15, 9.8, -1.83], ["C", 2.18, 2, 6, 2.01, 2.14, 9.8, -1.89], ["Ti", 3.18, 2, 6, 2.08, 2.22, 10.8, 1.74], ["C", 3.95, 2, 6, 2.11, 2.15, 10.0, -1.86], ["Ti", "bulk", null, 6, 2.16, 2.16, 10.1, 1.79], ["C", "bulk", null, 6, 2.16, 2.16, 10.1, -1.79]]}, "r²SCAN_other_forms": [{"repeat_in_coincidence_cells": 1, "boundary_energy_J_m2": 2.504, "excess_volume_A3_per_A2": 0.18}], "r²SCAN_structure": {"about": "The relaxed bicrystal, in Cartesian Å. One boundary lies at z = 13.24, and the other at about 0.", "cell": [[3.06, 0.0, 0.0], [0.0, 7.496, 0.0], [0.0, 0.0, 26.488]], "atoms": ["C 1.53 7.11 0.55", "Ti 0.00 4.30 0.58", "C 1.53 5.76 1.04", "Ti 1.53 1.90 1.40", "C 0.00 3.09 2.18", "Ti 0.00 6.90 2.25", "C 1.53 0.63 3.09", "Ti 1.53 4.38 3.18", "C 0.00 5.62 3.95", "Ti 0.00 1.86 4.01", "C 1.53 3.13 4.85", "Ti 1.53 6.87 4.87", "C 0.00 0.62 5.74", "Ti 0.00 4.38 5.76", "C 1.53 5.62 6.62", "Ti 1.53 1.87 6.62", "Ti 0.00 6.87 7.49", "C 0.00 3.12 7.50", "Ti 1.53 4.37 8.37", "C 1.53 0.61 8.40", "Ti 0.00 1.89 9.23", "C 0.00 5.62 9.30", "Ti 1.53 6.86 10.06", "C 1.53 3.12 10.15", "Ti 0.00 4.34 11.00", "C 0.00 0.66 11.06", "Ti 1.53 1.85 11.84", "C 1.53 5.48 12.20", "Ti 0.00 6.94 12.66", "C 1.53 4.13 12.70", "C 1.53 0.39 13.79", "Ti 0.00 3.20 13.83", "C 1.53 1.73 14.28", "Ti 1.53 5.59 14.65", "C 0.00 4.41 15.42", "Ti 0.00 0.60 15.49", "C 1.53 6.87 16.34", "Ti 1.53 3.12 16.43", "C 0.00 1.88 17.19", "Ti 0.00 5.64 17.26", "C 1.53 4.36 18.09", "Ti 1.53 0.62 18.11", "C 0.00 6.87 18.98", "Ti 0.00 3.12 19.00", "C 1.53 1.87 19.87", "Ti 1.53 5.62 19.87", "Ti 0.00 0.63 20.73", "C 0.00 4.37 20.75", "Ti 1.53 3.13 21.62", "C 1.53 6.88 21.64", "Ti 0.00 5.60 22.47", "C 0.00 1.87 22.54", "Ti 1.53 0.63 23.31", "C 1.53 4.38 23.39", "Ti 0.00 3.15 24.24", "C 0.00 6.83 24.31", "Ti 1.53 5.65 25.08", "C 1.53 2.01 25.45", "Ti 0.00 0.55 25.90", "C 1.53 3.36 25.94"]}, "run_times": ["search for the boundary's low forms, on the learned potential NEP89 (in LAMMPS) and the learned potential PET-MAD, 2 runs: 317 to 665 s each on 16 vCPUs (AMD EPYC, Intel Xeon).", "r²SCAN relaxation of the bulk, in our DFT code (2 atoms): 14 s on 16 vCPUs (AMD EPYC).", "r²SCAN relaxation of one form of the boundary, with single points of it and of the perfect crystal, in our DFT code, 2 runs (56 to 60 atoms): 97 to 107 s each on 16 vCPUs (AMD EPYC, Intel Xeon).", "r²SCAN single points of the bicrystal and the perfect crystal, in our DFT code, 2 runs (30 to 56 atoms): 354 to 730 s each on 16 vCPUs (Intel Xeon).", "search for the weakest cut, on the learned potential PET-MAD, 2 runs (60 to 120 atoms): 49 to 112 s each on 16 vCPUs (AMD EPYC, Intel Xeon).", "r²SCAN relaxation and single point of the cleaved cell, in our DFT code, 3 runs (32 to 60 atoms): 1,341 to 2,085 s each on 16 vCPUs (AMD EPYC, Intel Xeon).", "search for the weakest cut, by annealing on broken bonds and then on the learned potential PET-MAD, 2 runs (60 to 120 atoms): 92 to 188 s each on 16 vCPUs (AMD EPYC, Intel Xeon).", "r²SCAN relaxation and single point of the cleaved cell, in our DFT code (120 atoms): 62 s on one H100.", "r²SCAN single point of the bicrystal, on the k-points of its wider cleaved cell, in our DFT code (60 atoms): 18 s on one H100.", "PBEsol relaxation of the bulk, in our DFT code (2 atoms): 14 s on 16 vCPUs (AMD EPYC).", "PBEsol single points of the bicrystal and the perfect crystal, in our DFT code (30 atoms): 466 s on 16 vCPUs (Intel Xeon).", "PBEsol single point of the cleaved cell, in our DFT code (120 atoms): 26 s on one H100.", "PBEsol single point of the bicrystal, on the k-points of its wider cleaved cell, in our DFT code (60 atoms): 13 s on one H100.", "RPBE relaxation of the bulk, in our DFT code (2 atoms): 12 s on 16 vCPUs (AMD EPYC).", "RPBE single points of the bicrystal and the perfect crystal, in our DFT code (30 atoms): 838 s on 16 vCPUs (Intel Xeon).", "RPBE single point of the cleaved cell, in our DFT code (120 atoms): 34 s on one H100.", "RPBE single point of the bicrystal, on the k-points of its wider cleaved cell, in our DFT code (60 atoms): 14 s on one H100.", "search for the perfect crystal's weakest flat cut, on the learned potential PET-MAD (32 atoms): 29 s on 8 vCPUs (AMD EPYC)."]}